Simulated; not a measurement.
{"formula": "Fr2NaSb", "space_group": "P6_3/mmc", "property": "effective masses", "method": {"name": "r²SCAN+rVV10 without spin–orbit coupling or phonons, as the bare bands' conductivity masses, averaged over each edge's carriers at 300 K", "program": "The DFT code and BoltzTraP2 26.3.1"}, "notes": ["A carrier's mass is the harmonic mean over directions.", "The distance to the next band is the least at one k-point, among the states within 0.1 eV of the edge.", "Spin–orbit coupling on its heavy atoms can change the masses markedly.", "Spin–orbit coupling splits a degenerate valence top, and can make the holes' density-of-states mass lighter.", "The remaining notes are on the crystal's structure and ground state.", "Nearly all the compounds of Fr from which the hull is built are copies of like elements' compounds, so a missing competing phase is likelier than usual."], "caution": "Some of these results are doubtful; see the notes after them.", "structure": {"cell": {"a": 5.767, "c": 13.078}, "sites": [["Fr", "4f", "1/3", "2/3", 0.5891], ["Na", "2b", 0, 0, 0.25], ["Sb", "2c", "1/3", "2/3", 0.25]], "relaxed_in": "r²SCAN+rVV10", "starting_structure": "a guess, made by putting other elements into another crystal's structure, with its cell estimated from like compounds, by learned potentials and a fit to DFT's volumes"}, "values": {"electron_mass_mₑ": 0.14, "electron_masses_by_direction_mₑ": {"in the ab plane": 0.13, "along c": 0.17}, "electron_density_of_states_mass_mₑ": 0.14, "effective_density_of_conduction_states_at_300_K_per_cm3": 1.3e+18, "conduction_bottom_at": "Γ", "distance_to_the_next_conduction_band_eV": 1.53, "hole_mass_mₑ": 3.2, "hole_masses_by_direction_mₑ": {"in the ab plane": 2.5, "along c": 7.3}, "hole_density_of_states_mass_mₑ": 7.3, "effective_density_of_valence_states_at_300_K_per_cm3": 5e+20, "valence_top_at": "H", "distance_to_the_next_valence_band_eV": 0.0}, "ground_state": {"method": "r²SCAN+rVV10", "program": "dft", "energy_above_hull_meV_per_atom": 0, "magnetic_order": "none"}, "notes_on_the_results": {"notes": ["Two bands meet at the valence top, to within 5 meV.", "With spin–orbit coupling the valence top is at Γ, so the holes' masses may differ from these.", "The remaining notes are on the crystal's structure and ground state.", "In r²SCAN+rVV10, a gap as narrow as this crystal's is often half the real one, or less."], "on_the_method": {"known_error": "We have no test on bands as narrow as its holes', whose masses depend strongly on the functional, and whose real carriers often hop as small polarons, while in our tests the electrons' masses of 12 semiconductors were 8% off HSE06's."}}, "run_times": {"this_property": ["r²SCAN+rVV10 single point with band energies, 2 runs (8 atoms, 108 k-points): 28 s (bands at 16 k-points) and 50 s (bands at 24 k-points) on 4 vCPUs (Intel Xeon).", "r²SCAN+rVV10 single point with band energies, 4 runs (8 atoms, 108 k-points): from 7 s (bands at 55 k-points) to 71 s (bands at 320 k-points) on 16 vCPUs, summing to 2.3 min.", "BoltzTraP2, band interpolation and Boltzmann transport (8 atoms, 6 bands, 184 irreducible k-points): 12 s on 4 vCPUs (Intel Xeon).", "Together these used 43 vCPU-minutes."]}}